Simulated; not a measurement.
{"material": "Fm-3m SrS(100) on R-3m RbLaSe₂(10-11)", "family": "junctions of semiconductors and insulators", "design": {"substrate": "RbLaSe2", "film": "SrS", "fit": 1}, "method": "One abrupt interface between two stoichiometric slabs in vacuum, at 0 K, with the film strained to the substrate. Indices are on the axes of each space group's standard setting. Each crystal was relaxed beforehand in r²SCAN+rVV10 in VASP. The learned potential PET-MAD ranked its faces and endings, and with D3 chose the arrangement, and but for magnetic metals and some other magnets set the film's thinning and inner displacements and each slab's far face, which DFT holds as they are. r²SCAN+rVV10 in our DFT code (PAW, 480 eV, dipole correction) relaxed up to 6 Å on each side of the interface, and the same atoms of each slab alone, for up to three pairs of endings. The values are those of the pair with the highest work of separation less the cost of its two cuts, which is the potential's less what the bare slabs gain in DFT. Band edges are those of the unstrained bulk crystals in HSE06, plus any spin–orbit shift from r²SCAN in VASP, lined up by the atoms' potentials in each slab's middle, and followed to the interface along any field there.", "check_against_measurements": {"summary": "The valence offsets were compared with published measurements on 103 pairs, whatever face was measured, and the conduction offsets on 40, many of them derived from measured gaps. They were 0.91 and 0.93 eV off (root mean square). Half of the valence offsets were within 0.38 eV, but 19 missed by over 1 eV, and the worst by 3.9 eV. Sorted afterwards, those with a face that is said to be made neutral by a partly filled plane, or with a warning of a field, did no better than predicting no change, and those with a gap of over 6 eV were about 1.2 eV off. The work and the dipole are unchecked. About a fifth of the library was added after this comparison: most of its magnets, ordered alloys and semimetals, every crystal of over 24 atoms, and those with Pr, Nd or a noble gas.", "properties": {"valence offset": {"bar": "missed, with a mean error in a change of 0.92 eV, against a bar of 0.35 and 1.76 for predicting no change", "least_change_taken_as_resolved": "0.95 eV"}, "conduction offset": {"bar": "missed, with a mean error in a change of 0.70 eV, against a bar of 0.35 and 1.42 for predicting no change", "least_change_taken_as_resolved": "0.95 eV"}}}, "known_limit": "Our DFT code often warns that a k-mesh, which is shifted off Γ, lacks the crystal's symmetry. For 107 bulk crystals with that warning, the HSE06 gaps were within 0.1 eV of VASP's. Its effect on the slabs is untested.", "warnings": ["Nothing tests how far the two crystals would react in time, or whether this interface could be grown. Other faces, endings or oxygen contents can give very different values."], "caution": "Some of these results are doubtful; see the notes after them.", "substrate": {"formula": "RbLaSe2", "space_group": "R-3m", "lattice_lengths_A": [4.443, 4.443, 23.658], "face": "(10-11)", "cells_in_the_ending": 2, "outer_planes_before_relaxing": "Rb, Se₂ at 0.9 Å, La₂ at 1.9 Å, Se₂ at 2.9 Å", "on_the_relaxed_bare_face": "each element's outermost atom lies at a depth of 0.0 Å for Rb, 0.9 Å for Se and 2.0 Å for La", "hse06_gap_eV": 2.87, "r2scan_rvv10_gap_without_spin_orbit_coupling_eV": 2.58, "spin_orbit_coupling_included": true, "bare_ionisation_energy_eV": 4.77, "bare_electron_affinity_eV": 1.9}, "film": {"formula": "SrS", "space_group": "Fm-3m", "lattice_lengths_A": [6.025, 6.025, 6.025], "face": "(100)", "cells_in_the_ending": 1, "outer_planes_before_relaxing": "SrS, SrS at 3.0 Å", "on_the_relaxed_bare_face": "each element's outermost atom lies at a depth of 0.0 Å for S and 0.0 Å for Sr", "note": "The lattice lengths are the unstrained crystal's, and the bare levels the strained film's.", "hse06_gap_eV": 3.42, "r2scan_rvv10_gap_without_spin_orbit_coupling_eV": 2.86, "spin_orbit_coupling_included": true, "bare_ionisation_energy_eV": 5.07, "bare_electron_affinity_eV": 1.65}, "fit": "8 cells of SrS(100) on 4 of RbLaSe₂(10-11), with [01-1] along [01-1-1], in 142.0 Å² and 176 atoms; the film is strained by +1.3% and −3.5% in the plane and +0.6% along its normal", "values": {"valence_offset_eV": -0.12, "conduction_offset_eV": 0.42, "work_of_separation_J_per_m2": 0.36, "shortest_distance_across_A": 3.03, "interface_dipole_eV": 0.18, "alignment": "between types I and II, as the two valence edges are nearly level"}, "standard_errors": {}, "definitions": {"valence_offset_eV": "The film's valence edge less the substrate's.", "conduction_offset_eV": "The film's conduction edge less the substrate's.", "work_of_separation_J_per_m2": "The energy to part the interface into two relaxed slabs, with the film still strained.", "shortest_distance_across_A": "The shortest distance between an atom of the substrate and one of the film.", "interface_dipole_eV": "How far joining raises the film's levels against the substrate's, from where a common vacuum level puts them."}, "search": ["the learned potential PET-MAD, with D3's dispersion, relaxed 32 placings, and has a work of separation of 0.38 J/m² for this one", "RbLaSe₂(10-11) is made neutral by a partly filled outer plane, and ends, before relaxing and in 2 cells of its face, in Rb, Se₂ at 0.9 Å, La₂ at 1.9 Å, Se₂ at 2.9 Å", "SrS ends, before relaxing and in one cell of its face, in SrS, SrS at 3.0 Å"], "other_endings": [], "bonding": "shortest distance across 3.03 Å (Sr–Se, the film's atom first); contacts within 1.17 times their covalent radii and 0.7 Å of both atoms' shortest: Sr–Se 3.5 per nm² at 3.03–3.62 Å, S–Rb 1.4 per nm² at 3.12–3.13 Å, S–La 1.4 per nm² at 3.26–3.46 Å, Sr–Rb 1.4 per nm² at 3.33–3.42 Å, Sr–La 0.7 per nm² at 4.68 Å", "structure": {"cell_A": [[-2.221, 7.99, 0.0], [-15.55, -7.99, 0.0], [0.0, 0.0, 50.4]], "symbols": "Rb Se Se La La Se Se Rb Rb Se Se La La Se Se Rb Rb Se Se La La Se Se Rb Rb Se Se La La Se Se Rb Rb Se Se La La Se Se Rb Rb Se Se La La Se Se Rb Rb Se Se La La Se Se Rb Rb Se Se La La Se Se Rb Rb Se Se La La Se Se Rb Rb Se Se La La Se Se Rb Sr S Sr S Sr S Sr S Sr S Sr S Sr S Sr S Sr S Sr S Sr S Sr S Sr S Sr S Sr S Sr S Sr S Sr S Sr S Sr S Sr S Sr S Sr S Sr S Sr S Sr S Sr S Sr S Sr S Sr S Sr S Sr S Sr S Sr S Sr S Sr S Sr S Sr S Sr S Sr S Sr S Sr S Sr S Sr S Sr S Sr S Sr S Sr S", "substrate_atoms": 80, "positions_from_the_learned_potential_A": [[-4.48, 5.14, 7.18], [-2.26, 7.45, 8.11], [-4.4, -0.47, 8.07], [-6.68, 0.95, 9.19], [-2.2, 1.04, 9.23], [-4.47, 2.96, 10.03], [-8.86, 2.89, 10.08], [-2.17, 5.42, 10.89], [-6.71, 5.44, 10.87], [-6.65, -0.03, 11.93], [-2.23, -0.03, 11.93], [-4.44, 1.83, 12.86], [-8.89, 1.83, 12.86], [-2.22, 3.63, 13.87], [-6.66, 3.63, 13.87], [-6.66, -1.85, 14.76], [-4.44, 6.14, 14.76], [-4.44, 0.65, 15.66], [-8.89, 0.65, 15.66], [-2.22, 2.45, 16.66], [-6.66, 2.45, 16.66], [-8.89, 4.25, 17.67], [-4.44, 4.25, 17.67], [-4.44, -1.24, 18.56], [-2.22, 6.75, 18.56], [-2.22, 1.27, 19.45], [-6.66, 1.27, 19.45], [-8.91, 3.06, 20.48], [-4.45, 3.06, 20.4], [-6.68, 4.92, 21.44], [-2.22, 4.85, 21.42], [-2.13, -0.63, 22.34], [-6.79, -0.54, 22.26], [-8.88, 1.96, 23.36], [-4.51, 1.96, 23.14], [-6.71, 3.85, 24.16], [-2.21, 3.7, 24.09], [-4.41, 5.28, 25.25], [-6.72, -2.4, 24.98], [-4.38, -0.2, 25.39], [-11.14, -2.85, 7.18], [-8.93, -0.54, 8.11], [-13.28, -0.47, 8.07], [-15.57, 0.95, 9.19], [-11.09, 1.04, 9.23], [-11.14, -5.03, 10.03], [-15.52, -5.1, 10.08], [-8.84, -2.57, 10.89], [-13.37, -2.55, 10.87], [-15.54, -0.03, 11.93], [-11.12, -0.03, 11.93], [-13.33, 1.83, 12.86], [-15.55, -6.16, 12.86], [-8.89, -4.36, 13.87], [-13.33, -4.36, 13.87], [-15.55, -1.85, 14.76], [-11.11, -1.85, 14.76], [-13.33, 0.65, 15.66], [-15.55, -7.34, 15.66], [-11.11, 2.45, 16.66], [-13.33, -5.54, 16.66], [-15.55, -3.74, 17.67], [-11.11, -3.74, 17.67], [-13.33, -1.24, 18.56], [-8.89, -1.24, 18.56], [-11.11, 1.27, 19.45], [-13.33, -6.72, 19.45], [-15.52, -4.95, 20.46], [-11.11, -4.9, 20.46], [-13.34, -3.17, 21.53], [-8.89, -3.15, 21.47], [-11.0, -0.59, 22.34], [-15.58, -0.66, 22.32], [-15.56, -6.18, 23.25], [-13.26, 1.91, 23.2], [-13.33, -4.44, 24.31], [-8.88, -4.18, 24.3], [-11.2, -2.58, 25.02], [-15.6, -2.73, 25.15], [-13.51, -0.33, 25.41], [-1.5, 1.54, 43.17], [-15.52, -3.95, 43.22], [-16.63, 0.04, 40.22], [-1.5, 1.54, 40.2], [-1.5, 1.54, 37.19], [-16.64, 0.04, 37.19], [-16.64, 0.04, 34.16], [-1.5, 1.54, 34.16], [-1.52, 1.55, 31.07], [-16.64, 0.08, 31.1], [-16.68, -0.01, 28.04], [-1.57, 1.54, 27.93], [-2.61, 5.53, 43.17], [-16.63, 0.04, 43.22], [-15.52, -3.95, 40.22], [-2.61, 5.54, 40.2], [-2.62, 5.53, 37.19], [-15.53, -3.95, 37.19], [-15.53, -3.95, 34.16], [-2.62, 5.53, 34.16], [-2.58, 5.53, 31.21], [-15.49, -3.98, 31.13], [-15.54, -3.9, 28.05], [-2.54, 5.52, 28.37], [-5.67, 0.54, 43.17], [-4.14, 3.04, 43.22], [-3.03, -0.96, 40.22], [-5.67, 0.55, 40.2], [-5.67, 0.54, 37.19], [-3.03, -0.96, 37.19], [-3.03, -0.96, 34.16], [-5.67, 0.54, 34.16], [-5.67, 0.54, 31.11], [-3.02, -0.96, 31.16], [-2.89, -1.1, 28.23], [-5.66, 0.57, 28.13], [-6.78, 4.54, 43.17], [-3.03, -0.96, 43.22], [-4.14, 3.04, 40.22], [-6.78, 4.54, 40.2], [-6.78, 4.54, 37.19], [-4.14, 3.04, 37.19], [-4.14, 3.04, 34.16], [-6.78, 4.54, 34.16], [-6.79, 4.53, 31.12], [-4.14, 3.04, 31.15], [-4.16, 3.12, 28.14], [-6.82, 4.49, 28.16], [-9.83, -0.46, 43.17], [-8.3, 2.04, 43.22], [-7.19, -1.96, 40.22], [-9.83, -0.45, 40.2], [-9.83, -0.46, 37.19], [-7.2, -1.96, 37.19], [-7.2, -1.96, 34.16], [-9.83, -0.46, 34.16], [-9.82, -0.49, 31.14], [-7.2, -1.96, 31.11], [-7.21, -1.96, 28.0], [-9.87, -0.43, 28.21], [-8.72, -4.45, 43.17], [-7.19, -1.96, 43.22], [-8.3, 2.04, 40.22], [-8.72, -4.45, 40.2], [-8.72, -4.45, 37.19], [-8.31, 2.04, 37.19], [-8.31, 2.04, 34.16], [-8.72, -4.45, 34.16], [-8.71, -4.43, 31.1], [-8.33, 2.04, 31.14], [-8.32, 2.01, 28.17], [-10.96, 3.49, 27.89], [-14.0, -1.46, 43.17], [-12.47, 1.04, 43.22], [-11.36, -2.95, 40.22], [-14.0, -1.45, 40.2], [-14.0, -1.46, 37.19], [-11.36, -2.95, 37.19], [-11.36, -2.95, 34.16], [-14.0, -1.46, 34.16], [-14.01, -1.46, 31.18], [-11.36, -2.99, 31.11], [-11.35, -2.94, 28.03], [-13.97, -1.4, 28.32], [-12.89, -5.45, 43.17], [-11.36, -2.95, 43.22], [-12.47, 1.04, 40.22], [-12.89, -5.45, 40.2], [-12.89, -5.45, 37.19], [-12.47, 1.04, 37.19], [-12.47, 1.04, 34.16], [-12.89, -5.45, 34.16], [-12.91, -5.44, 31.13], [-12.49, 1.08, 31.2], [-12.42, 1.05, 28.34], [-12.9, -5.5, 27.53]], "relaxed_positions_A": [[-4.48, 5.14, 7.18], [-2.26, 7.45, 8.11], [-4.4, -0.47, 8.07], [-6.68, 0.95, 9.19], [-2.2, 1.04, 9.23], [-4.47, 2.96, 10.03], [-8.86, 2.89, 10.08], [-2.17, 5.42, 10.89], [-6.71, 5.44, 10.87], [-6.65, -0.03, 11.93], [-2.23, -0.03, 11.93], [-4.44, 1.83, 12.86], [-8.89, 1.83, 12.86], [-2.22, 3.63, 13.87], [-6.66, 3.63, 13.87], [-6.66, -1.85, 14.76], [-4.44, 6.14, 14.76], [-4.44, 0.65, 15.66], [-8.89, 0.65, 15.66], [-2.22, 2.45, 16.66], [-6.66, 2.45, 16.66], [-8.89, 4.25, 17.67], [-4.44, 4.25, 17.67], [-4.44, -1.24, 18.56], [-2.22, 6.75, 18.56], [-2.22, 1.27, 19.45], [-6.66, 1.27, 19.45], [-8.92, 3.06, 20.49], [-4.46, 3.07, 20.4], [-6.68, 4.92, 21.44], [-2.22, 4.87, 21.41], [-2.16, -0.63, 22.36], [-6.81, -0.55, 22.28], [-8.89, 1.96, 23.38], [-4.51, 1.97, 23.15], [-6.71, 3.84, 24.16], [-2.22, 3.72, 24.09], [-4.41, 5.29, 25.27], [-6.69, -2.4, 25.0], [-4.36, -0.18, 25.4], [-11.14, -2.85, 7.18], [-8.93, -0.54, 8.11], [-13.28, -0.47, 8.07], [-15.57, 0.95, 9.19], [-11.09, 1.04, 9.23], [-11.14, -5.03, 10.03], [-15.52, -5.1, 10.08], [-8.84, -2.57, 10.89], [-13.37, -2.55, 10.87], [-15.54, -0.03, 11.93], [-11.12, -0.03, 11.93], [-13.33, 1.83, 12.86], [-15.55, -6.16, 12.86], [-8.89, -4.36, 13.87], [-13.33, -4.36, 13.87], [-15.55, -1.85, 14.76], [-11.11, -1.85, 14.76], [-13.33, 0.65, 15.66], [-15.55, -7.34, 15.66], [-11.11, 2.45, 16.66], [-13.33, -5.54, 16.66], [-15.55, -3.74, 17.67], [-11.11, -3.74, 17.67], [-13.33, -1.24, 18.56], [-8.89, -1.24, 18.56], [-11.11, 1.27, 19.45], [-13.33, -6.72, 19.45], [-15.51, -4.95, 20.47], [-11.11, -4.89, 20.47], [-13.34, -3.17, 21.55], [-8.88, -3.15, 21.5], [-11.01, -0.6, 22.35], [-15.59, -0.66, 22.33], [-15.57, -6.17, 23.26], [-13.25, 1.91, 23.21], [-13.32, -4.47, 24.37], [-8.88, -4.19, 24.38], [-11.2, -2.57, 25.02], [-15.6, -2.73, 25.18], [-13.52, -0.35, 25.42], [-1.49, 1.53, 43.19], [-15.51, -3.96, 43.23], [-16.62, 0.04, 40.23], [-1.49, 1.54, 40.22], [-1.49, 1.53, 37.2], [-16.63, 0.03, 37.2], [-16.63, 0.03, 34.17], [-1.49, 1.53, 34.17], [-1.51, 1.54, 31.08], [-16.62, 0.08, 31.11], [-16.67, -0.02, 28.05], [-1.56, 1.53, 27.96], [-2.6, 5.53, 43.19], [-16.62, 0.03, 43.23], [-15.51, -3.96, 40.23], [-2.6, 5.53, 40.22], [-2.6, 5.53, 37.2], [-15.52, -3.96, 37.2], [-15.52, -3.96, 34.17], [-2.6, 5.53, 34.17], [-2.57, 5.52, 31.22], [-15.48, -3.99, 31.15], [-15.53, -3.91, 28.06], [-2.53, 5.51, 28.39], [-5.66, 0.53, 43.19], [-4.13, 3.03, 43.23], [-3.02, -0.96, 40.23], [-5.66, 0.54, 40.22], [-5.66, 0.53, 37.2], [-3.02, -0.96, 37.2], [-3.02, -0.96, 34.17], [-5.66, 0.53, 34.17], [-5.66, 0.53, 31.13], [-3.01, -0.97, 31.18], [-2.88, -1.11, 28.24], [-5.65, 0.56, 28.15], [-6.77, 4.53, 43.19], [-3.02, -0.96, 43.23], [-4.13, 3.03, 40.23], [-6.77, 4.53, 40.22], [-6.77, 4.53, 37.2], [-4.13, 3.03, 37.2], [-4.13, 3.03, 34.17], [-6.77, 4.53, 34.17], [-6.78, 4.52, 31.15], [-4.13, 3.03, 31.17], [-4.15, 3.11, 28.16], [-6.81, 4.48, 28.19], [-9.82, -0.46, 43.19], [-8.29, 2.03, 43.23], [-7.18, -1.96, 40.23], [-9.82, -0.46, 40.22], [-9.82, -0.47, 37.2], [-7.19, -1.96, 37.2], [-7.19, -1.96, 34.17], [-9.82, -0.47, 34.17], [-9.81, -0.49, 31.15], [-7.19, -1.97, 31.13], [-7.2, -1.97, 28.01], [-9.86, -0.43, 28.23], [-8.71, -4.46, 43.19], [-7.18, -1.96, 43.23], [-8.29, 2.03, 40.23], [-8.71, -4.46, 40.22], [-8.71, -4.46, 37.2], [-8.3, 2.03, 37.2], [-8.3, 2.03, 34.17], [-8.71, -4.46, 34.17], [-8.7, -4.44, 31.12], [-8.32, 2.03, 31.15], [-8.31, 2.0, 28.16], [-10.96, 3.48, 27.82], [-13.99, -1.46, 43.19], [-12.46, 1.03, 43.23], [-11.35, -2.96, 40.23], [-13.99, -1.46, 40.22], [-13.99, -1.46, 37.2], [-11.35, -2.96, 37.2], [-11.35, -2.96, 34.17], [-13.99, -1.46, 34.17], [-14.0, -1.47, 31.19], [-11.35, -3.0, 31.12], [-11.35, -2.94, 28.03], [-13.95, -1.41, 28.33], [-12.88, -5.46, 43.19], [-11.35, -2.96, 43.23], [-12.46, 1.03, 40.23], [-12.88, -5.45, 40.22], [-12.88, -5.46, 37.2], [-12.46, 1.03, 37.2], [-12.46, 1.03, 34.17], [-12.88, -5.46, 34.17], [-12.9, -5.45, 31.18], [-12.48, 1.08, 31.2], [-12.41, 1.05, 28.34], [-12.89, -5.51, 27.43]], "largest_force_eV_per_A": 0.061}, "notes_on_the_results": {"warnings": ["RbLaSe₂'s bare levels, and so the dipole, are those of its partly filled plane, and may be far from a real surface's. So may the line-up, where the crystals hardly bond."]}, "run_times": ["structure search with the learned potential PET-MAD and D3 (176 atoms): 155 s on 16 vCPUs (AMD EPYC).", "r²SCAN+rVV10 potentials and edges of a bulk crystal in our DFT code, 2 runs (2 to 4 atoms): 4 to 5 s each on 16 vCPUs (AMD EPYC).", "HSE06 band edges of a bulk crystal in our DFT code, 2 runs (2 to 4 atoms): 4 to 10 s each on 16 vCPUs (AMD EPYC).", "r²SCAN+rVV10 relaxation of a slab in our DFT code, 3 runs (80 to 176 atoms): 49 to 606 s each on 16 vCPUs (Intel Xeon).", "r²SCAN+rVV10 single point of a slab in our DFT code, 3 runs (80 to 176 atoms): 59 to 527 s each on 16 vCPUs (Intel Xeon)."]}